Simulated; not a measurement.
{"material": "Fm-3m Rh₂P(111) on P-3m1 MgBe₂N₂(0001)", "family": "metals on semiconductors and insulators", "design": {"substrate": "MgBe2N2", "film": "Rh2P", "fit": 1}, "method": "One abrupt interface between two stoichiometric slabs in vacuum, at 0 K, with the film strained to the substrate. Indices are on the axes of each space group's standard setting. Each crystal was relaxed beforehand in r²SCAN+rVV10 in VASP. The learned potential PET-MAD ranked its faces and endings, and with D3 chose the arrangement, and but for magnetic metals and some other magnets set the film's thinning and inner displacements and each slab's far face, which DFT holds as they are. r²SCAN+rVV10 in our DFT code (PAW, 480 eV, dipole correction) relaxed up to 6 Å on each side of the interface, and the same atoms of each slab alone, for up to three pairs of endings. The values are those of the pair with the highest work of separation less the cost of its two cuts, which is the potential's less what the bare slabs gain in DFT. Band edges are those of the unstrained bulk crystals in HSE06, plus any spin–orbit shift from r²SCAN in VASP, lined up by the atoms' potentials in each slab's middle, and followed to the interface along any field there.", "check_against_measurements": {"summary": "The barriers were compared with published measurements on 249 pairs, whatever face was measured and with a pair's two barriers related by its measured gap, and were 0.45 eV off for electrons and 0.53 for holes (root mean square), with the largest misses on wide gaps. Their differences between two substrates under one metal beat predicting none, though for electrons only narrowly without the gaps of over 5 eV, but those between two metals on one substrate didn't: they were 0.44 eV off against 0.38, though 70% of those measured at 0.2 eV or more had the right sign. The works were compared with those of 62 pairs, mostly from liquid drops on ceramics or glass and then raised by 28% (the median by which the solid metals' calculated surface energies exceed their liquids' measured surface tensions), and were 0.76 J/m² too high on average, most of all on nitrides, SiC and diamond, and their differences were worse than predicting none (1.04 against 0.54 J/m²). The dipole is unchecked. Where two metals' barriers were calculated to differ by 0.65 eV or more, the measured difference was typically a third of that, so a ranking of metals is the calculation's, and may not hold in real contacts. The 25 electron barriers that were calculated at 0.6 eV or less, with 1.5 eV or more for holes, were 0.5 eV too low on average. About a fifth of the library was added after this comparison: most of its magnets, ordered alloys and semimetals, every crystal of over 24 atoms, and those with Pr, Nd or a noble gas. Eleven electron barriers with those metals, seven of them Cr's, were then 0.77 eV off, or 0.43 without Cr on BN, which was 2.2 eV too low. Three more were stopped unfinished.", "properties": {"electron barrier": {"bar": "missed, with an error in a change of substrate of 0.63 eV, against a bar of 0.40 and 1.31 for predicting no change", "least_change_taken_as_resolved": "0.65 eV"}, "hole barrier": {"bar": "missed, with an error in a change of substrate of 0.80 eV, against a bar of 0.40 and 1.71 for predicting no change", "least_change_taken_as_resolved": "0.8 eV"}}, "failed": {"a barrier's change between two metals on one substrate": "an error of 0.44 eV, against a bar of 0.40 and 0.38 for predicting no change", "work of separation": "an error in a change of 1.04 J/m², against a bar of 0.45 and 0.54 for predicting no change"}}, "known_limit": "Against measurements of liquid metals on crystals with a gap, this method's works of separation did worse than predicting no change. They are those of ideal, clean faces, and can be many times the measured ones, above all on diamond, SiC and nitrides.", "warnings": ["Nothing tests how far the two crystals would react in time, or whether this interface could be grown. Other faces, endings or oxygen contents can give very different values."], "substrate": {"formula": "MgBe2N2", "space_group": "P-3m1", "lattice_lengths_A": [2.937, 2.937, 5.053], "face": "(0001)", "cells_in_the_ending": 1, "outer_planes_before_relaxing": "Be, N at 0.5 Å, Mg at 1.9 Å", "on_the_relaxed_bare_face": "each element's outermost atom lies at a depth of 0.0 Å for Be, 0.3 Å for N and 1.8 Å for Mg", "hse06_gap_eV": 5.43, "r2scan_rvv10_gap_without_spin_orbit_coupling_eV": 4.77, "spin_orbit_coupling_included": false, "bare_ionisation_energy_eV": 5.25, "bare_electron_affinity_eV": -0.17}, "film": {"formula": "Rh2P", "space_group": "Fm-3m", "lattice_lengths_A": [5.498, 5.498, 5.498], "face": "(111)", "cells_in_the_ending": 1, "outer_planes_before_relaxing": "Rh, P at 0.8 Å, Rh at 1.6 Å", "on_the_relaxed_bare_face": "each element's outermost atom lies at a depth of 0.0 Å for Rh and 0.7 Å for P", "note": "The lattice lengths are the unstrained crystal's, and the bare levels the strained film's.", "bare_work_function_eV": 4.68}, "fit": "4 cells of Rh₂P(111) on 7 of MgBe₂N₂(0001), with [01-1] along [5-4-10], in 52.3 Å² and 188 atoms; the film is strained by −0.1% and −0.1% in the plane and +0.2% along its normal", "values": {"electron_barrier_eV": 3.98, "hole_barrier_eV": 1.45, "work_of_separation_J_per_m2": 1.06, "shortest_distance_across_A": 2.3, "interface_dipole_eV": 0.88}, "standard_errors": {}, "definitions": {"electron_barrier_eV": "The substrate's conduction edge less the Fermi level.", "hole_barrier_eV": "The Fermi level less the substrate's valence edge.", "work_of_separation_J_per_m2": "The energy to part the interface into two relaxed slabs, with the film still strained.", "shortest_distance_across_A": "The shortest distance between an atom of the substrate and one of the film.", "interface_dipole_eV": "How far joining raises the film's levels against the substrate's, from where a common vacuum level puts them."}, "search": ["the learned potential PET-MAD, with D3's dispersion, relaxed 32 placings, and has a work of separation of 1.32 J/m² for this one", "MgBe₂N₂ ends, before relaxing and in one cell of its face, in Be, N at 0.5 Å, Mg at 1.9 Å", "Rh₂P ends, before relaxing and in one cell of its face, in Rh, P at 0.8 Å, Rh at 1.6 Å"], "other_endings": [], "bonding": "shortest distance across 2.30 Å (Rh–Be, the film's atom first); contacts within 1.17 times their covalent radii and 0.7 Å of both atoms' shortest: Rh–Be 13.4 per nm² at 2.30–2.54 Å, Rh–N 5.7 per nm² at 2.46 Å", "structure": {"cell_A": [[-1.469, 7.631, 0.0], [-5.874, -5.087, 0.0], [0.0, 0.0, 44.8]], "symbols": "Be N Mg N Be Be N Mg N Be Be N Mg N Be Be N Mg N Be Be N Mg N Be Be N Mg N Be Be N Mg N Be Be N Mg N Be Be N Mg N Be Be N Mg N Be Be N Mg N Be Be N Mg N Be Be N Mg N Be Be N Mg N Be Be N Mg N Be Be N Mg N Be Be N Mg N Be Be N Mg N Be Be N Mg N Be Be N Mg N Be Be N Mg N Be Be N Mg N Be Be N Mg N Be Be N Mg N Be Be N Mg N Be Be N Mg N Be Be N Mg N Be Be N Mg N Be Rh P Rh Rh P Rh Rh P Rh Rh P Rh Rh P Rh Rh P Rh Rh P Rh Rh P Rh Rh P Rh Rh P Rh Rh P Rh Rh P Rh Rh P Rh Rh P Rh Rh P Rh Rh P Rh", "substrate_atoms": 140, "positions_from_the_learned_potential_A": [[-2.93, -1.7, 6.53], [-4.4, -0.85, 6.88], [-4.4, -2.54, 8.33], [-2.93, -1.69, 9.73], [-4.4, -0.85, 10.2], [-2.94, -1.7, 11.49], [-4.41, -0.85, 11.97], [-4.41, -2.54, 13.37], [-2.94, -1.7, 14.76], [-4.41, -0.85, 15.24], [-2.94, -1.7, 16.54], [-4.41, -0.85, 17.02], [-4.41, -2.54, 18.42], [-2.94, -1.7, 19.82], [-4.41, -0.85, 20.3], [-2.94, -1.69, 21.59], [-4.4, -0.84, 22.05], [-4.4, -2.54, 23.46], [-2.93, -1.69, 24.8], [-4.42, -0.92, 25.28], [-4.4, 0.85, 6.53], [-5.87, 1.7, 6.88], [-5.87, 0.0, 8.33], [-4.4, 0.85, 9.73], [-5.87, 1.7, 10.2], [-4.41, 0.85, 11.49], [-5.87, 1.7, 11.97], [-5.87, -0.0, 13.37], [-4.41, 0.85, 14.76], [-5.87, 1.7, 15.24], [-4.41, 0.85, 16.54], [-5.87, 1.7, 17.02], [-5.87, -0.0, 18.42], [-4.41, 0.85, 19.82], [-5.87, 1.7, 20.3], [-4.41, 0.85, 21.59], [-5.87, 1.7, 22.07], [-5.88, -0.0, 23.46], [-4.43, 0.83, 24.97], [-5.95, 1.71, 25.36], [-1.47, 0.85, 6.53], [-2.94, 1.7, 6.88], [-2.93, 0.0, 8.33], [-1.46, 0.85, 9.73], [-2.93, 1.7, 10.2], [-1.47, 0.85, 11.49], [-2.94, 1.7, 11.97], [-2.94, -0.0, 13.37], [-1.47, 0.85, 14.76], [-2.94, 1.7, 15.24], [-1.47, 0.85, 16.54], [-2.94, 1.7, 17.02], [-2.94, -0.0, 18.42], [-1.47, 0.85, 19.82], [-2.94, 1.7, 20.3], [-1.47, 0.84, 21.59], [-2.94, 1.7, 22.07], [-2.93, -0.01, 23.46], [-1.47, 0.84, 24.8], [-2.91, 1.62, 25.36], [-2.93, 3.39, 6.53], [-4.4, 4.24, 6.88], [-4.4, 2.55, 8.33], [-2.93, 3.39, 9.73], [-4.4, 4.24, 10.2], [-2.94, 3.39, 11.49], [-4.41, 4.24, 11.97], [-4.41, 2.54, 13.37], [-2.94, 3.39, 14.76], [-4.41, 4.24, 15.24], [-2.94, 3.39, 16.54], [-4.41, 4.24, 17.02], [-4.41, 2.54, 18.42], [-2.94, 3.39, 19.82], [-4.41, 4.24, 20.3], [-2.94, 3.39, 21.59], [-4.4, 4.23, 22.07], [-4.41, 2.54, 23.54], [-2.91, 3.38, 24.97], [-4.36, 4.3, 25.36], [-5.87, 3.39, 6.53], [-5.87, -3.39, 6.88], [-7.34, 2.55, 8.33], [-5.87, 3.39, 9.73], [-5.87, -3.39, 10.2], [-5.87, 3.39, 11.49], [-5.87, -3.39, 11.97], [0.0, 0.0, 13.37], [-5.87, 3.39, 14.76], [-5.87, -3.39, 15.24], [-5.87, 3.39, 16.54], [-5.87, -3.39, 17.02], [0.0, 0.0, 18.42], [-5.87, 3.39, 19.82], [-5.87, -3.39, 20.3], [-5.87, 3.39, 21.59], [-5.87, -3.4, 22.05], [-0.01, -0.0, 23.46], [-5.88, 3.42, 24.97], [-5.93, -3.35, 25.28], [-5.87, -1.7, 6.53], [-1.47, 4.24, 6.88], [-1.46, 2.55, 8.33], [-5.87, -1.69, 9.73], [-1.47, 4.24, 10.2], [-5.87, -1.7, 11.49], [-1.47, 4.24, 11.97], [-1.47, 2.54, 13.37], [-5.87, -1.7, 14.76], [-1.47, 4.24, 15.24], [-5.87, -1.7, 16.54], [-1.47, 4.24, 17.02], [-1.47, 2.54, 18.42], [-5.87, -1.7, 19.82], [-1.47, 4.24, 20.3], [-5.87, -1.7, 21.59], [-1.48, 4.24, 22.04], [-1.46, 2.54, 23.46], [-5.87, -1.7, 24.74], [-1.4, 4.27, 25.28], [-1.47, 5.94, 6.53], [-1.47, -0.85, 6.88], [-2.93, 5.09, 8.33], [-1.46, 5.94, 9.73], [-1.47, -0.85, 10.2], [-1.47, 5.94, 11.49], [-1.47, -0.85, 11.97], [-2.94, 5.09, 13.37], [-1.47, 5.94, 14.76], [-1.47, -0.85, 15.24], [-1.47, 5.94, 16.54], [-1.47, -0.85, 17.02], [-2.94, 5.09, 18.42], [-1.47, 5.94, 19.82], [-1.47, -0.85, 20.3], [-1.47, 5.93, 21.59], [-1.47, -0.85, 22.04], [-2.93, 5.1, 23.46], [-1.47, 5.94, 24.8], [-1.47, -0.85, 25.22], [-3.66, -1.27, 38.27], [-3.67, 4.67, 37.55], [-1.46, -0.84, 36.73], [-3.67, 4.67, 35.17], [-1.47, -0.84, 34.37], [-3.67, -1.27, 33.59], [-1.47, -0.85, 32.0], [-3.67, -1.27, 31.22], [-3.65, 4.67, 30.43], [-3.71, -1.32, 28.86], [-3.68, 4.65, 28.08], [-1.46, -0.85, 27.47], [-1.46, 5.09, 38.27], [-5.87, -1.69, 37.55], [-5.13, 0.43, 36.73], [-5.87, -1.69, 35.17], [-5.14, 0.43, 34.37], [-1.47, 5.09, 33.59], [-5.14, 0.43, 32.01], [-1.46, 5.09, 31.22], [-5.87, -1.69, 30.45], [-1.4, 5.08, 28.86], [-5.87, -1.69, 28.03], [-5.07, 0.44, 27.24], [-4.4, 2.55, 38.27], [-2.93, 0.85, 37.55], [-2.2, 2.97, 36.73], [-2.93, 0.85, 35.17], [-2.2, 2.97, 34.37], [-4.4, 2.55, 33.59], [-2.2, 2.97, 32.01], [-4.4, 2.55, 31.23], [-2.94, 0.83, 30.43], [-4.4, 2.54, 28.89], [-2.94, 0.87, 28.08], [-2.24, 3.02, 27.24], [-0.73, 1.28, 38.27], [-6.6, 2.12, 37.55], [-4.4, -3.39, 36.73], [-6.61, 2.12, 35.17], [-4.41, -3.39, 34.37], [-0.73, 1.28, 33.59], [-4.4, -3.39, 32.01], [-0.74, 1.28, 31.22], [-6.62, 2.14, 30.43], [-0.75, 1.33, 28.85], [-6.58, 2.12, 28.08], [-4.42, -3.45, 27.24]], "relaxed_positions_A": [[-2.93, -1.7, 6.53], [-4.4, -0.85, 6.88], [-4.4, -2.54, 8.33], [-2.93, -1.69, 9.73], [-4.4, -0.85, 10.2], [-2.94, -1.7, 11.49], [-4.41, -0.85, 11.97], [-4.41, -2.54, 13.37], [-2.94, -1.7, 14.76], [-4.41, -0.85, 15.24], [-2.94, -1.7, 16.54], [-4.41, -0.85, 17.02], [-4.41, -2.54, 18.42], [-2.94, -1.7, 19.82], [-4.41, -0.85, 20.3], [-2.94, -1.69, 21.59], [-4.4, -0.84, 22.06], [-4.4, -2.54, 23.47], [-2.93, -1.7, 24.84], [-4.41, -0.9, 25.29], [-4.4, 0.85, 6.53], [-5.87, 1.7, 6.88], [-5.87, 0.0, 8.33], [-4.4, 0.85, 9.73], [-5.87, 1.7, 10.2], [-4.41, 0.85, 11.49], [-5.87, 1.7, 11.97], [-5.87, 0.0, 13.37], [-4.41, 0.85, 14.76], [-5.87, 1.7, 15.24], [-4.41, 0.85, 16.54], [-5.87, 1.7, 17.02], [-5.87, 0.0, 18.42], [-4.41, 0.85, 19.82], [-5.87, 1.7, 20.3], [-4.41, 0.85, 21.6], [-5.87, 1.7, 22.08], [-5.88, -0.0, 23.47], [-4.43, 0.83, 24.99], [-5.93, 1.7, 25.35], [-1.47, 0.85, 6.53], [-2.94, 1.7, 6.88], [-2.93, 0.0, 8.33], [-1.46, 0.85, 9.73], [-2.93, 1.7, 10.2], [-1.47, 0.85, 11.49], [-2.94, 1.7, 11.97], [-2.94, 0.0, 13.37], [-1.47, 0.85, 14.76], [-2.94, 1.7, 15.24], [-1.47, 0.85, 16.54], [-2.94, 1.7, 17.02], [-2.94, 0.0, 18.42], [-1.47, 0.85, 19.82], [-2.94, 1.7, 20.3], [-1.47, 0.85, 21.59], [-2.94, 1.7, 22.08], [-2.93, -0.01, 23.46], [-1.47, 0.84, 24.84], [-2.91, 1.64, 25.34], [-2.93, 3.39, 6.53], [-4.4, 4.24, 6.88], [-4.4, 2.55, 8.33], [-2.93, 3.39, 9.73], [-4.4, 4.24, 10.2], [-2.94, 3.39, 11.49], [-4.41, 4.24, 11.97], [-4.41, 2.54, 13.37], [-2.94, 3.39, 14.76], [-4.41, 4.24, 15.24], [-2.94, 3.39, 16.54], [-4.41, 4.24, 17.02], [-4.41, 2.54, 18.42], [-2.94, 3.39, 19.82], [-4.41, 4.24, 20.3], [-2.94, 3.39, 21.6], [-4.4, 4.23, 22.08], [-4.41, 2.54, 23.52], [-2.91, 3.38, 25.0], [-4.37, 4.28, 25.35], [-5.87, 3.39, 6.53], [-5.87, -3.39, 6.88], [-7.34, 2.55, 8.33], [-5.87, 3.39, 9.73], [-5.87, -3.39, 10.2], [-5.87, 3.39, 11.49], [-5.87, -3.39, 11.97], [0.0, 0.0, 13.37], [-5.87, 3.39, 14.76], [-5.87, -3.39, 15.24], [-5.87, 3.39, 16.54], [-5.87, -3.39, 17.02], [0.0, 0.0, 18.42], [-5.87, 3.39, 19.82], [-5.87, -3.39, 20.3], [-5.87, 3.39, 21.6], [-5.87, -3.4, 22.06], [-0.01, 0.0, 23.46], [-5.87, 3.42, 24.99], [-5.92, -3.36, 25.29], [-5.87, -1.7, 6.53], [-1.47, 4.24, 6.88], [-1.46, 2.55, 8.33], [-5.87, -1.69, 9.73], [-1.47, 4.24, 10.2], [-5.87, -1.7, 11.49], [-1.47, 4.24, 11.97], [-1.47, 2.54, 13.37], [-5.87, -1.7, 14.76], [-1.47, 4.24, 15.24], [-5.87, -1.7, 16.54], [-1.47, 4.24, 17.02], [-1.47, 2.54, 18.42], [-5.87, -1.7, 19.82], [-1.47, 4.24, 20.3], [-5.87, -1.7, 21.59], [-1.47, 4.24, 22.06], [-1.46, 2.54, 23.47], [-5.87, -1.69, 24.8], [-1.42, 4.27, 25.29], [-1.47, 5.94, 6.53], [-1.47, -0.85, 6.88], [-2.93, 5.09, 8.33], [-1.46, 5.94, 9.73], [-1.47, -0.85, 10.2], [-1.47, 5.94, 11.49], [-1.47, -0.85, 11.97], [-2.94, 5.09, 13.37], [-1.47, 5.94, 14.76], [-1.47, -0.85, 15.24], [-1.47, 5.94, 16.54], [-1.47, -0.85, 17.02], [-2.94, 5.09, 18.42], [-1.47, 5.94, 19.82], [-1.47, -0.85, 20.3], [-1.47, 5.93, 21.59], [-1.47, -0.85, 22.05], [-2.93, 5.1, 23.46], [-1.47, 5.94, 24.84], [-1.47, -0.85, 25.24], [-3.67, -1.28, 38.41], [-3.67, 4.65, 37.68], [-1.47, -0.86, 36.87], [-3.68, 4.65, 35.3], [-1.48, -0.86, 34.51], [-3.68, -1.28, 33.73], [-1.47, -0.86, 32.14], [-3.68, -1.28, 31.35], [-3.66, 4.66, 30.55], [-3.72, -1.32, 28.96], [-3.67, 4.64, 28.2], [-1.48, -0.85, 27.53], [-1.47, 5.08, 38.41], [-5.88, -1.71, 37.68], [-5.14, 0.41, 36.87], [-5.88, -1.71, 35.3], [-5.15, 0.41, 34.51], [-1.48, 5.08, 33.73], [-5.15, 0.42, 32.14], [-1.47, 5.08, 31.35], [-5.88, -1.7, 30.58], [-1.41, 5.07, 28.97], [-5.88, -1.7, 28.14], [-5.1, 0.44, 27.33], [-4.41, 2.53, 38.41], [-2.94, 0.84, 37.68], [-2.21, 2.96, 36.87], [-2.94, 0.84, 35.3], [-2.21, 2.96, 34.51], [-4.41, 2.53, 33.73], [-2.21, 2.95, 32.14], [-4.41, 2.54, 31.36], [-2.95, 0.83, 30.55], [-4.41, 2.54, 28.99], [-2.96, 0.85, 28.2], [-2.25, 3.0, 27.33], [-0.74, 1.26, 38.41], [-6.61, 2.11, 37.68], [-4.41, -3.4, 36.87], [-6.61, 2.11, 35.3], [-4.41, -3.4, 34.51], [-0.74, 1.26, 33.73], [-4.4, -3.4, 32.14], [-0.74, 1.27, 31.35], [-6.62, 2.13, 30.55], [-0.76, 1.33, 28.96], [-6.61, 2.13, 28.19], [-4.41, -3.45, 27.33]], "largest_force_eV_per_A": 0.052}, "run_times": ["structure search with the learned potential PET-MAD and D3 (188 atoms): 379 s on 16 vCPUs (AMD EPYC).", "r²SCAN+rVV10 potentials and edges of a bulk crystal in our DFT code (5 atoms): 4 s on 16 vCPUs (AMD EPYC).", "HSE06 band edges of a bulk crystal in our DFT code (5 atoms): 5 s on 16 vCPUs (AMD EPYC).", "r²SCAN+rVV10 relaxation of a slab in our DFT code, 4 runs (48 to 188 atoms): 135 to 3,875 s each on 16 vCPUs (Intel Xeon).", "r²SCAN+rVV10 single point of a slab in our DFT code, 3 runs (48 to 188 atoms): 75 to 573 s each on 16 vCPUs (Intel Xeon)."]}